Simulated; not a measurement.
{"formula": "CsLiHgS2", "space_group": "Cmme", "property": "phonon spectrum", "method": {"name": "harmonic phonons by finite displacements in r²SCAN+rVV10", "program": "The DFT code for the forces and phonopy 4.13 for the interpolation, with our own scripts for the force constants and sums", "known_error": "In our tests of r²SCAN on insulators without moments, the highest optical frequency at Γ, without any longitudinal shift, was typically 1.3% from the measured one (91 crystals) and the entropy at 298 K 1.2% (62), with nine in ten within about 6 and 4%, but one soft polar mode was 30% too low."}, "notes": ["The force constants are from frozen waves at 6 distinct wavevectors, on a superlattice that is at least 12 Å across.", "The LO–TO splitting is from Born charges and ε∞ found by perturbation theory with r²SCAN.", "The optical frequencies at Γ are without the shift of the longitudinal modes.", "The sums over the modes are given whether or not the crystal survives to each temperature, and leave out anharmonicity and thermal expansion.", "An instability between the calculated wavevectors could be missed, as could a weak one to a uniform strain.", "The Debye temperature is that of a Debye spectrum with the same mean frequency, and can lie far from the usual one, which rests on the sound waves.", "The dispersion's lines are in the reciprocal axes of the conventional cell, and run from Γ up to the wave that doubles the primitive cell. A point with * is interpolated, which is least sure for the lowest branches, and can make a real mode imaginary. At ζ = 0 the longitudinal modes have their shift for that direction.", "Wavevectors q are in the reciprocal axes of the conventional cell. After ≡ comes the shortest equivalent one.", "The values leave out spin–orbit coupling.", "The remaining notes are on the crystal's structure and ground state.", "The gap in r²SCAN+rVV10 is typically 20 to 30% too narrow, by our tests.", "With spin–orbit coupling a gap in r²SCAN+rVV10 is usually too narrow, so it needn't be nearer the real one than the gap without."], "caution": "The crystal's structure or ground state is in some doubt; see the notes after the results.", "values": {"has_imaginary_modes": false, "highest_frequency_cm-1": 410, "optical_frequencies_at_gamma_cm-1": [36, 49, 50, 53, 55, 56, 57, 71, 91, 94, 113, 114, 124, 143, 149, 166, 183, 293, 294, 296, 320, 328, 330, 350, 372, 384, 391], "highest_longitudinal_frequency_at_gamma_cm-1": 410, "frequencies_at_zone_boundary_cm-1": {"q = (1, 0, 0) ≡ (0, 1, 0)": [23, 28, 34, 36, 41, 46, 51, 57, 61, 63, 70, 91, 92, 115, 122, 124, 139, 153, 166, 183, 293, 294, 296, 322, 326, 333, 350, 367, 388, 410], "q = (1, 0, 1/2) ≡ (0, 1, 1/2)": [34, 35, 41, 46, 47, 50, 50, 50, 55, 64, 68, 75, 88, 90, 114, 125, 149, 149, 180, 192, 294, 294, 296, 316, 323, 355, 367, 370, 379, 395], "q = (0, 0, 1/2)": [34, 36, 40, 40, 44, 44, 51, 54, 56, 64, 66, 79, 81, 88, 125, 125, 149, 150, 172, 195, 294, 294, 296, 316, 331, 353, 358, 379, 389, 390], "q = (1/2, 1/2, 1/2)": [36, 36, 44, 44, 48, 48, 60, 60, 64, 64, 66, 66, 99, 99, 109, 109, 141, 141, 189, 189, 299, 299, 334, 334, 334, 334, 346, 346, 380, 380], "q = (1/2, 1/2, 0)": [36, 36, 38, 38, 53, 53, 54, 54, 62, 62, 68, 68, 109, 109, 130, 130, 142, 142, 176, 176, 300, 300, 318, 318, 340, 340, 354, 354, 382, 382]}, "dispersion_cm-1": {"(ζ, 0, 0)": {"ζ = 0": [0, 0, 0, 36, 49, 50, 53, 55, 56, 57, 71, 91, 113, 114, 120, 124, 143, 149, 166, 183, 293, 294, 320, 328, 330, 333, 350, 372, 384, 391], "ζ = 1/2*": [29, 34, 41, 46, 50, 54, 55, 56, 57, 65, 67, 68, 107, 111, 127, 136, 137, 143, 175, 178, 299, 301, 317, 318, 340, 341, 350, 359, 378, 384], "ζ = 1": [23, 28, 34, 36, 41, 46, 51, 57, 61, 63, 70, 91, 92, 115, 122, 124, 139, 153, 166, 183, 293, 294, 296, 322, 326, 333, 350, 367, 388, 410]}, "(0, ζ, 0)": {"ζ = 0": [0, 0, 0, 36, 49, 50, 53, 55, 56, 57, 81, 91, 94, 114, 124, 125, 143, 149, 166, 183, 293, 294, 296, 321, 328, 330, 350, 372, 384, 410], "ζ = 1/2*": [16, 18, 32, 36, 40, 47, 49, 56, 59, 61, 78, 91, 93, 114, 123, 124, 140, 151, 166, 183, 293, 294, 296, 322, 327, 332, 350, 370, 386, 410], "ζ = 1": [23, 28, 34, 36, 41, 46, 51, 57, 61, 63, 70, 91, 92, 115, 122, 124, 139, 153, 166, 183, 293, 294, 296, 322, 326, 333, 350, 367, 388, 410]}, "(0, 0, ζ)": {"ζ = 0": [0, 0, 0, 36, 49, 53, 55, 56, 57, 59, 71, 91, 94, 113, 114, 124, 148, 149, 166, 183, 293, 294, 296, 320, 330, 350, 352, 384, 391, 402], "ζ = 1/4*": [20, 21, 35, 37, 43, 47, 52, 54, 58, 65, 69, 86, 89, 95, 121, 133, 136, 162, 162, 190, 293, 294, 296, 318, 336, 339, 368, 373, 391, 398], "ζ = 1/2": [34, 36, 40, 40, 44, 44, 51, 54, 56, 64, 66, 79, 81, 88, 125, 125, 149, 150, 172, 195, 294, 294, 296, 316, 331, 353, 358, 379, 389, 390]}}, "density_of_states": {"bin_width_cm-1": 25, "percent_of_modes": [1, 18, 18, 6, 7, 8, 3, 5, 0, 0, 0, 7, 6, 9, 5, 6, 0]}, "mean_frequency_cm-1": 170, "mean_frequency_by_element_cm-1": {"Cs": 53, "Li": 311, "Hg": 78, "S": 204}, "debye_temperature_of_the_mean_frequency_K": 326, "widest_gap_cm-1": 98, "branch_groups": [{"branches": 20, "range_cm-1": [0, 195], "kinetic_energy_percent": {"S": 40, "Cs": 30, "Hg": 28}}, {"branches": 10, "range_cm-1": [293, 410], "kinetic_energy_percent": {"Li": 56, "S": 39}}], "zero_point_energy_meV_per_atom": 31.6, "vibrational_free_energy_meV_per_atom": {"50 K": 30, "100 K": 23, "200 K": -2, "298 K": -38, "600 K": -190, "1000 K": -450}, "vibrational_entropy_J_per_K_mol_atoms": {"50 K": 8.3, "100 K": 17.5, "200 K": 30.4, "298 K": 39.3, "600 K": 56.0, "1000 K": 68.5}, "isochoric_heat_capacity_J_per_K_mol_atoms": {"50 K": 10.6, "100 K": 15.9, "200 K": 21.2, "298 K": 23.0, "600 K": 24.4, "1000 K": 24.8}, "isochoric_specific_heat_at_298_K_J_per_g_K": 0.284, "mean_on_site_force_constant_N_per_m": {"Cs": 24, "Li": 41, "Hg": 158, "S": 102}, "rms_displacement_along_one_axis_at_298_K_Å": {"Cs": 0.162, "Li": 0.152, "Hg": 0.137, "S": 0.141}, "rms_displacement_along_one_axis_at_0_K_Å": {"Cs": 0.051, "Li": 0.093, "Hg": 0.041, "S": 0.061}, "rms_displacement_by_axis_at_298_K_Å": {"Cs": {"a": 0.165, "b": 0.154, "c": 0.169}, "Li": {"a": 0.144, "b": 0.161, "c": 0.15}, "Hg": {"a": 0.125, "b": 0.143, "c": 0.141}, "S": {"a": 0.144, "b": 0.139, "c": 0.139}}}, "structure": {"cell": {"a": 6.146, "b": 14.265, "c": 6.137}, "sites": [["Cs", "4g", 0, 0.25, 0.26], ["Li", "4a", 0.25, 0, 0], ["Hg", "4d", 0, 0, 0.5], ["S", "8m", 0, 0.1057, 0.7886]], "relaxed_in": "r²SCAN+rVV10", "starting_structure": "a guess, made by putting other elements into another crystal's structure, and relaxing or resizing it with learned potentials"}, "ground_state": {"method": "r²SCAN+rVV10", "program": "dft", "energy_above_hull_meV_per_atom": 0, "magnetic_order": "none"}, "notes_on_the_results": {"notes": ["The zone's boundary is listed only where a wave doubles the cell. The softest mode there has 91% of its kinetic energy on Hg, and moves the atoms mostly along a. Hg moves furthest.", "The remaining notes are on the crystal's structure and ground state.", "Learned potentials relaxed some other structures of this formula and put them higher, and DFT didn't calculate them, so one may still be lower."]}, "run_times": {"this_property": ["r²SCAN+rVV10 single point (10 atoms, 96 k-points): 16 s on 4 vCPUs (Intel Xeon).", "r²SCAN+rVV10 single point, 46 runs: from 6 s (10 atoms, 96 k-points) to 35 s (20 atoms, 48 k-points) on 16 vCPUs, summing to 14 min.", "r²SCAN DFPT permittivity and Born charges with their ground state (10 atoms, 36 k-points, further k-points of its own for the field's response): 19 s on 16 vCPUs (Intel Xeon).", "phonopy, phonon spectrum and thermal properties from given force constants (10 atoms): 3 s on 4 vCPUs (Intel Xeon).", "phonopy, phonon density of states from given force constants (10 atoms): 2 s on 4 vCPUs (Intel Xeon).", "phonopy, phonon dispersion from given force constants (10 atoms): 2 s on 4 vCPUs (Intel Xeon).", "Together these used 3.8 vCPU-hours."]}}